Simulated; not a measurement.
{"material": "P6₃/mmc V₂AlC(0001) on I4₁/a SrAu₂O₄(110)", "family": "metals on semiconductors and insulators", "design": {"substrate": "SrAu2O4", "film": "V2AlC", "fit": 1}, "method": "One abrupt interface between two stoichiometric slabs in vacuum, at 0 K, with the film strained to the substrate. Indices are on the axes of each space group's standard setting. Each crystal was relaxed beforehand in r²SCAN+rVV10 in VASP. The learned potential PET-MAD ranked its faces and endings, and with D3 chose the arrangement, and but for magnetic metals and some other magnets set the film's thinning and inner displacements and each slab's far face, which DFT holds as they are. r²SCAN+rVV10 in our DFT code (PAW, 480 eV, dipole correction) relaxed up to 6 Å on each side of the interface, and the same atoms of each slab alone, for up to three pairs of endings. The values are those of the pair with the highest work of separation less the cost of its two cuts, which is the potential's less what the bare slabs gain in DFT. Band edges are those of the unstrained bulk crystals in HSE06, plus any spin–orbit shift from r²SCAN in VASP, lined up by the atoms' potentials in each slab's middle, and followed to the interface along any field there.", "check_against_measurements": {"summary": "The barriers were compared with published measurements on 249 pairs, whatever face was measured and with a pair's two barriers related by its measured gap, and were 0.45 eV off for electrons and 0.53 for holes (root mean square), with the largest misses on wide gaps. Their differences between two substrates under one metal beat predicting none, though for electrons only narrowly without the gaps of over 5 eV, but those between two metals on one substrate didn't: they were 0.44 eV off against 0.38, though 70% of those measured at 0.2 eV or more had the right sign. The works were compared with those of 62 pairs, mostly from liquid drops on ceramics or glass and then raised by 28% (the median by which the solid metals' calculated surface energies exceed their liquids' measured surface tensions), and were 0.76 J/m² too high on average, most of all on nitrides, SiC and diamond, and their differences were worse than predicting none (1.04 against 0.54 J/m²). The dipole is unchecked. Where two metals' barriers were calculated to differ by 0.65 eV or more, the measured difference was typically a third of that, so a ranking of metals is the calculation's, and may not hold in real contacts. The 25 electron barriers that were calculated at 0.6 eV or less, with 1.5 eV or more for holes, were 0.5 eV too low on average. About a fifth of the library was added after this comparison: most of its magnets, ordered alloys and semimetals, every crystal of over 24 atoms, and those with Pr, Nd or a noble gas. Eleven electron barriers with those metals, seven of them Cr's, were then 0.77 eV off, or 0.43 without Cr on BN, which was 2.2 eV too low. Three more were stopped unfinished.", "properties": {"electron barrier": {"bar": "missed, with an error in a change of substrate of 0.63 eV, against a bar of 0.40 and 1.31 for predicting no change", "least_change_taken_as_resolved": "0.65 eV"}, "hole barrier": {"bar": "missed, with an error in a change of substrate of 0.80 eV, against a bar of 0.40 and 1.71 for predicting no change", "least_change_taken_as_resolved": "0.8 eV"}}, "failed": {"a barrier's change between two metals on one substrate": "an error of 0.44 eV, against a bar of 0.40 and 0.38 for predicting no change", "work of separation": "an error in a change of 1.04 J/m², against a bar of 0.45 and 0.54 for predicting no change"}}, "known_limit": "Against measurements of liquid metals on crystals with a gap, this method's works of separation did worse than predicting no change. They are those of ideal, clean faces, and can be many times the measured ones, above all on diamond, SiC and nitrides. Our DFT code often warns that a k-mesh, which is shifted off Γ, lacks the crystal's symmetry. For 107 bulk crystals with that warning, the HSE06 gaps were within 0.1 eV of VASP's. Its effect on the slabs is untested.", "warnings": ["Nothing tests how far the two crystals would react in time, or whether this interface could be grown. Other faces, endings or oxygen contents can give very different values."], "caution": "Some of these results are doubtful; see the notes after them.", "substrate": {"formula": "SrAu2O4", "space_group": "I4_1/a", "lattice_lengths_A": [6.176, 6.176, 10.201], "face": "(110)", "cells_in_the_ending": 1, "outer_planes_before_relaxing": "Au, O₂ at 0.7 Å, SrO at 1.2 Å, O at 1.7 Å (the cut goes through a plane of Au₂, and leaves it partly filled, with Au)", "on_the_relaxed_bare_face": "each element's outermost atom lies at a depth of 0.0 Å for Au, 0.1 Å for O and 0.8 Å for Sr", "hse06_gap_eV": 3.13, "r2scan_rvv10_gap_without_spin_orbit_coupling_eV": 1.93, "spin_orbit_coupling_included": true, "bare_ionisation_energy_eV": 6.53, "bare_electron_affinity_eV": 3.4}, "film": {"formula": "V2AlC", "space_group": "P6_3/mmc", "lattice_lengths_A": [2.88, 2.88, 13.097], "face": "(0001)", "cells_in_the_ending": 1, "outer_planes_before_relaxing": "V, C at 1.1 Å, V at 2.3 Å", "on_the_relaxed_bare_face": "each element's outermost atom lies at a depth of 0.0 Å for V, 1.0 Å for C and 4.3 Å for Al", "note": "The lattice lengths are the unstrained crystal's, and the bare levels the strained film's.", "bare_work_function_eV": 4.86}, "fit": "12 cells of V₂AlC(0001) on 2 of SrAu₂O₄(110), with [1-210] along [1-10], in 89.1 Å² and 222 atoms; the film is strained by +2.3% and +1.1% in the plane and −1.1% along its normal", "values": {"electron_barrier_eV": 1.6, "hole_barrier_eV": 1.53, "work_of_separation_J_per_m2": 6.09, "shortest_distance_across_A": 1.92, "interface_dipole_eV": -0.15}, "standard_errors": {"electron_barrier_eV": 0.05, "hole_barrier_eV": 0.05, "interface_dipole_eV": 0.05}, "definitions": {"electron_barrier_eV": "The substrate's conduction edge less the Fermi level.", "hole_barrier_eV": "The Fermi level less the substrate's valence edge.", "work_of_separation_J_per_m2": "The energy to part the interface into two relaxed slabs, with the film still strained.", "shortest_distance_across_A": "The shortest distance between an atom of the substrate and one of the film.", "interface_dipole_eV": "How far joining raises the film's levels against the substrate's, from where a common vacuum level puts them.", "standard_errors": "Rough allowances for tied endings, a field in a slab, charge in r²SCAN's bands or a semimetal's gap on the k-mesh. They aren't statistical, and leave out the method's own error."}, "search": ["the learned potential PET-MAD, with D3's dispersion, relaxed 32 placings of 2 pairs of endings, and has a work of separation of 6.59 J/m² for this one", "SrAu₂O₄ ends, before relaxing and in one cell of its face, in Au, O₂ at 0.7 Å, SrO at 1.2 Å, O at 1.7 Å (the cut goes through a plane of Au₂, and leaves it partly filled, with Au)", "V₂AlC ends, before relaxing and in one cell of its face, in V, C at 1.1 Å, V at 2.3 Å"], "other_endings": [], "bonding": "shortest distance across 1.92 Å (V–O, the film's atom first); contacts within 1.17 times their covalent radii and 0.7 Å of both atoms' shortest: V–O 20.2 per nm² at 1.92–2.01 Å, V–Au 6.7 per nm² at 2.54–2.65 Å", "structure": {"cell_A": [[5.68, 6.634, 0.0], [-7.749, 6.634, 0.0], [0.0, 0.0, 46.08]], "symbols": "Au O O Sr O O Au Au O O Sr O O Au Au O O Sr O O Au Au O O Sr O O Au Au O O Sr O O Au Au O O Sr O O Au Au O O Sr O O Au Au O O Sr O O Au Au O O Sr O O Au Au O O Sr O O Au Au O O Sr O O Au Au O O Sr O O Au Au O O Sr O O Au Au O O Sr O O Au Au O O Sr O O Au Au O O Sr O O Au Au O O Sr O O Au Au O O Sr O O Au Al V C V Al V C V Al V C V Al V C V Al V C V Al V C V Al V C V Al V C V Al V C V Al V C V Al V C V Al V C V Al V C V Al V C V Al V C V Al V C V Al V C V Al V C V Al V C V Al V C V Al V C V Al V C V Al V C V Al V C V", "substrate_atoms": 126, "positions_from_the_learned_potential_A": [[0.88, 2.78, 6.88], [-5.48, 8.14, 7.2], [-1.86, 9.2, 7.63], [5.56, 6.56, 8.03], [-3.56, 6.75, 8.26], [-3.28, 11.14, 8.69], [2.6, 4.98, 8.99], [-4.55, 8.32, 8.96], [0.69, 5.54, 9.47], [2.1, 3.19, 9.72], [-0.56, 3.36, 10.04], [-0.01, 0.77, 10.39], [-3.55, 8.39, 10.69], [-2.72, 6.64, 11.19], [-6.08, 6.64, 11.15], [-2.94, 11.52, 11.71], [2.31, 5.88, 11.97], [2.83, 3.32, 12.21], [0.24, 3.44, 12.56], [-6.14, 7.74, 12.85], [-0.26, 1.66, 13.35], [-0.78, 4.98, 13.35], [-3.16, 8.84, 13.86], [4.92, 6.51, 14.15], [-4.39, 6.63, 14.44], [2.84, 4.08, 14.74], [0.33, 5.08, 15.03], [1.16, 3.32, 15.54], [-3.23, 9.95, 15.54], [-5.76, 8.19, 16.04], [-1.55, 9.18, 16.33], [5.68, 6.63, 16.63], [-3.63, 6.75, 16.92], [-3.3, 11.06, 17.21], [2.58, 4.98, 17.72], [-4.65, 8.29, 17.72], [0.72, 5.52, 18.23], [2.08, 3.2, 18.52], [-0.52, 3.32, 18.81], [0.0, 0.77, 19.11], [-3.54, 8.39, 19.4], [-2.71, 6.63, 19.9], [0.64, 6.63, 19.9], [-2.92, 11.51, 20.41], [2.32, 5.87, 20.7], [-4.82, 9.93, 21.02], [0.29, 3.52, 21.27], [-6.13, 7.8, 21.51], [-0.26, 1.72, 21.98], [-0.77, 5.03, 22.08], [-3.21, 8.83, 22.57], [4.87, 6.56, 22.7], [-4.47, 6.74, 23.1], [3.57, 4.98, 24.69], [0.42, 5.19, 23.73], [0.94, 3.33, 24.31], [-3.68, 10.55, 26.28], [-6.11, 8.1, 24.53], [-0.49, 9.85, 27.23], [5.4, 6.62, 25.05], [-2.27, 7.56, 27.2], [-1.46, 12.58, 27.26], [-5.24, 8.21, 26.4], [-0.16, 9.42, 6.88], [1.24, 8.14, 7.2], [-0.82, 2.56, 7.63], [-1.15, 6.56, 8.03], [3.16, 6.75, 8.26], [-2.24, 4.5, 8.69], [-4.11, 4.98, 8.99], [2.17, 8.32, 8.96], [-6.02, 5.54, 9.47], [1.07, 9.82, 9.72], [-1.59, 9.99, 10.04], [-1.04, 7.41, 10.39], [3.17, 8.39, 10.69], [4.0, 6.64, 11.19], [0.64, 6.64, 11.15], [-1.9, 4.88, 11.71], [-4.41, 5.88, 11.97], [1.79, 9.95, 12.21], [-0.79, 10.07, 12.56], [0.57, 7.74, 12.85], [-1.29, 8.29, 13.35], [-1.81, 11.61, 13.35], [-2.12, 2.21, 13.86], [-1.79, 6.51, 14.15], [2.32, 6.63, 14.44], [-3.87, 4.08, 14.74], [-0.7, 11.71, 15.03], [0.13, 9.95, 15.54], [-2.2, 3.32, 15.54], [0.96, 8.19, 16.04], [-0.52, 2.55, 16.33], [-1.03, 6.63, 16.63], [3.08, 6.75, 16.92], [-2.27, 4.43, 17.21], [-4.13, 4.98, 17.72], [2.06, 8.29, 17.72], [-6.0, 5.52, 18.23], [1.05, 9.83, 18.52], [-1.55, 9.95, 18.81], [-1.03, 7.4, 19.11], [3.17, 8.39, 19.4], [4.0, 6.63, 19.9], [-6.07, 6.63, 19.9], [-1.88, 4.88, 20.41], [-4.39, 5.87, 20.7], [1.81, 9.95, 21.05], [-0.82, 10.06, 21.32], [0.56, 7.75, 21.59], [-1.35, 8.32, 22.13], [-1.84, 11.6, 22.08], [-2.11, 2.2, 22.47], [-1.86, 6.52, 22.91], [2.35, 6.71, 23.15], [-3.73, 4.33, 23.87], [-0.76, 11.73, 23.78], [0.13, 9.99, 24.25], [-1.87, 3.51, 24.31], [0.99, 8.23, 24.79], [-0.36, 2.08, 27.24], [-0.88, 6.72, 25.13], [3.44, 6.56, 27.26], [-1.32, 4.92, 27.19], [2.24, 9.19, 26.35], [-2.33, 7.65, 39.2], [-1.04, 6.54, 37.01], [-0.74, 8.2, 35.9], [-2.34, 7.65, 34.79], [-1.05, 6.54, 32.66], [-2.33, 7.66, 30.55], [-0.76, 8.2, 29.47], [-1.12, 6.46, 28.38], [1.55, 4.33, 39.2], [-4.92, 9.86, 37.01], [3.13, 4.88, 35.9], [1.54, 4.33, 34.79], [-4.92, 9.86, 32.66], [1.51, 4.33, 30.5], [3.12, 4.88, 29.47], [-4.87, 9.82, 28.4], [-1.34, 4.88, 39.2], [-0.05, 3.77, 37.01], [0.25, 5.44, 35.9], [-1.34, 4.88, 34.79], [-0.06, 3.78, 32.66], [-1.31, 4.89, 30.55], [0.29, 5.43, 29.41], [-0.13, 3.74, 28.28], [-4.22, 5.43, 39.2], [-2.93, 4.33, 37.01], [-2.64, 5.99, 35.9], [-4.23, 5.44, 34.79], [-2.94, 4.33, 32.66], [-4.25, 5.42, 30.48], [-2.64, 5.97, 29.48], [-2.81, 4.31, 28.3], [-5.21, 8.2, 39.2], [-3.92, 7.09, 37.01], [-3.63, 8.75, 35.9], [-5.22, 8.2, 34.79], [-3.93, 7.09, 32.66], [-5.24, 8.17, 30.52], [-3.62, 8.74, 29.46], [-3.82, 7.16, 28.33], [-0.35, 2.12, 39.2], [-6.81, 7.64, 37.01], [1.24, 2.67, 35.9], [-0.35, 2.12, 34.79], [-6.81, 7.65, 32.66], [-0.34, 2.13, 30.52], [1.24, 2.67, 29.44], [-6.85, 7.61, 28.33], [2.45, 9.3, 39.2], [3.74, 8.2, 37.01], [-1.64, 3.22, 35.9], [2.44, 9.31, 34.79], [3.73, 8.2, 32.66], [2.44, 9.29, 30.5], [-1.64, 3.24, 29.46], [3.77, 8.19, 28.28], [-0.43, 9.86, 39.2], [0.85, 8.75, 37.01], [1.15, 10.41, 35.9], [-0.44, 9.86, 34.79], [0.85, 8.75, 32.66], [-0.45, 9.87, 30.55], [1.16, 10.42, 29.42], [0.74, 8.88, 28.35], [-1.43, 12.62, 39.2], [-0.14, 11.51, 37.01], [-5.52, 6.54, 35.9], [-1.43, 12.62, 34.79], [-0.14, 11.52, 32.66], [-1.41, 12.63, 30.53], [-5.5, 6.53, 29.42], [-0.27, 11.48, 28.32], [3.44, 6.54, 39.2], [-3.02, 12.07, 37.01], [5.03, 7.09, 35.9], [3.43, 6.54, 34.79], [-3.03, 12.07, 32.66], [3.44, 6.55, 30.55], [5.02, 7.09, 29.5], [-3.03, 12.09, 28.32], [0.56, 7.09, 39.2], [1.84, 5.99, 37.01], [2.14, 7.65, 35.9], [0.55, 7.09, 34.79], [1.84, 5.99, 32.66], [0.54, 7.09, 30.5], [2.12, 7.67, 29.43], [1.99, 6.06, 28.37], [-3.32, 10.41, 39.2], [-2.03, 9.3, 37.01], [-1.73, 10.96, 35.9], [-3.33, 10.41, 34.79], [-2.04, 9.31, 32.66], [-3.31, 10.41, 30.52], [-1.74, 10.95, 29.47], [-2.01, 9.25, 28.24]], "relaxed_positions_A": [[0.88, 2.78, 6.88], [-5.48, 8.14, 7.2], [-1.86, 9.2, 7.63], [5.56, 6.56, 8.03], [-3.56, 6.75, 8.26], [-3.28, 11.14, 8.69], [2.6, 4.98, 8.99], [-4.55, 8.32, 8.96], [0.69, 5.54, 9.47], [2.1, 3.19, 9.72], [-0.56, 3.36, 10.04], [-0.01, 0.77, 10.39], [-3.55, 8.39, 10.69], [-2.72, 6.64, 11.19], [-6.08, 6.64, 11.15], [-2.94, 11.52, 11.71], [2.31, 5.88, 11.97], [2.83, 3.32, 12.21], [0.24, 3.44, 12.56], [-6.14, 7.74, 12.85], [-0.26, 1.66, 13.35], [-0.78, 4.98, 13.35], [-3.16, 8.84, 13.86], [4.92, 6.51, 14.15], [-4.39, 6.63, 14.44], [2.84, 4.08, 14.74], [0.33, 5.08, 15.03], [1.16, 3.32, 15.54], [-3.23, 9.95, 15.54], [-5.76, 8.19, 16.04], [-1.55, 9.18, 16.33], [5.68, 6.63, 16.63], [-3.63, 6.75, 16.92], [-3.3, 11.06, 17.21], [2.58, 4.98, 17.72], [-4.65, 8.29, 17.72], [0.72, 5.52, 18.23], [2.08, 3.2, 18.52], [-0.52, 3.32, 18.81], [0.0, 0.77, 19.11], [-3.54, 8.39, 19.4], [-2.71, 6.63, 19.9], [0.64, 6.63, 19.9], [-2.92, 11.51, 20.41], [2.32, 5.87, 20.7], [-4.83, 9.93, 20.99], [0.29, 3.53, 21.29], [-6.13, 7.81, 21.52], [-0.25, 1.73, 21.98], [-0.77, 5.03, 22.08], [-3.18, 8.86, 22.58], [4.88, 6.58, 22.7], [-4.44, 6.74, 23.06], [3.6, 5.03, 24.66], [0.41, 5.18, 23.75], [0.96, 3.33, 24.31], [-3.68, 10.6, 26.26], [-6.03, 8.11, 24.52], [-0.48, 9.83, 27.26], [5.45, 6.65, 25.04], [-2.25, 7.55, 27.22], [-1.46, 12.59, 27.27], [-5.23, 8.23, 26.39], [-0.16, 9.42, 6.88], [1.24, 8.14, 7.2], [-0.82, 2.56, 7.63], [-1.15, 6.56, 8.03], [3.16, 6.75, 8.26], [-2.24, 4.5, 8.69], [-4.11, 4.98, 8.99], [2.17, 8.32, 8.96], [-6.02, 5.54, 9.47], [1.07, 9.82, 9.72], [-1.59, 9.99, 10.04], [-1.04, 7.41, 10.39], [3.17, 8.39, 10.69], [4.0, 6.64, 11.19], [0.64, 6.64, 11.15], [-1.9, 4.88, 11.71], [-4.41, 5.88, 11.97], [1.79, 9.95, 12.21], [-0.79, 10.07, 12.56], [0.57, 7.74, 12.85], [-1.29, 8.29, 13.35], [-1.81, 11.61, 13.35], [-2.12, 2.21, 13.86], [-1.79, 6.51, 14.15], [2.32, 6.63, 14.44], [-3.87, 4.08, 14.74], [-0.7, 11.71, 15.03], [0.13, 9.95, 15.54], [-2.2, 3.32, 15.54], [0.96, 8.19, 16.04], [-0.52, 2.55, 16.33], [-1.03, 6.63, 16.63], [3.08, 6.75, 16.92], [-2.27, 4.43, 17.21], [-4.13, 4.98, 17.72], [2.06, 8.29, 17.72], [-6.0, 5.52, 18.23], [1.05, 9.83, 18.52], [-1.55, 9.95, 18.81], [-1.03, 7.4, 19.11], [3.17, 8.39, 19.4], [4.0, 6.63, 19.9], [-6.07, 6.63, 19.9], [-1.88, 4.88, 20.41], [-4.39, 5.87, 20.7], [1.8, 9.95, 21.02], [-0.82, 10.07, 21.32], [0.55, 7.75, 21.59], [-1.35, 8.33, 22.12], [-1.84, 11.62, 22.07], [-2.11, 2.22, 22.47], [-1.84, 6.53, 22.91], [2.35, 6.71, 23.11], [-3.73, 4.28, 23.78], [-0.75, 11.75, 23.75], [0.16, 10.02, 24.19], [-1.84, 3.48, 24.31], [1.01, 8.27, 24.75], [-0.35, 2.06, 27.25], [-0.86, 6.73, 25.13], [3.45, 6.56, 27.29], [-1.31, 4.92, 27.23], [2.24, 9.13, 26.33], [-2.33, 7.63, 39.23], [-1.05, 6.53, 37.04], [-0.75, 8.19, 35.94], [-2.34, 7.64, 34.83], [-1.05, 6.53, 32.69], [-2.35, 7.64, 30.55], [-0.75, 8.18, 29.51], [-1.09, 6.48, 28.4], [1.54, 4.32, 39.23], [-4.92, 9.84, 37.04], [3.13, 4.87, 35.94], [1.53, 4.32, 34.83], [-4.93, 9.85, 32.69], [1.52, 4.32, 30.52], [3.11, 4.87, 29.47], [-4.9, 9.84, 28.38], [-1.34, 4.87, 39.23], [-0.06, 3.76, 37.04], [0.24, 5.42, 35.94], [-1.35, 4.87, 34.83], [-0.06, 3.77, 32.69], [-1.33, 4.86, 30.56], [0.27, 5.41, 29.46], [-0.11, 3.73, 28.31], [-4.23, 5.42, 39.23], [-2.94, 4.32, 37.04], [-2.64, 5.98, 35.94], [-4.24, 5.42, 34.83], [-2.95, 4.32, 32.69], [-4.25, 5.41, 30.49], [-2.64, 5.96, 29.49], [-2.85, 4.33, 28.32], [-5.22, 8.19, 39.23], [-3.93, 7.08, 37.04], [-3.63, 8.74, 35.94], [-5.23, 8.19, 34.83], [-3.94, 7.08, 32.69], [-5.24, 8.16, 30.52], [-3.65, 8.73, 29.44], [-3.84, 7.11, 28.33], [-0.35, 2.11, 39.23], [-6.82, 7.63, 37.04], [1.23, 2.66, 35.94], [-0.36, 2.11, 34.83], [-6.82, 7.64, 32.69], [-0.35, 2.11, 30.53], [1.25, 2.66, 29.46], [-6.86, 7.6, 28.35], [2.44, 9.29, 39.23], [3.73, 8.19, 37.04], [-1.65, 3.21, 35.94], [2.44, 9.29, 34.83], [3.72, 8.19, 32.69], [2.44, 9.28, 30.5], [-1.65, 3.23, 29.46], [3.79, 8.15, 28.32], [-0.44, 9.85, 39.23], [0.85, 8.74, 37.04], [1.14, 10.4, 35.94], [-0.45, 9.85, 34.83], [0.84, 8.74, 32.69], [-0.45, 9.86, 30.55], [1.16, 10.38, 29.43], [0.75, 8.8, 28.36], [-1.43, 12.61, 39.23], [-0.14, 11.5, 37.04], [-5.53, 6.53, 35.94], [-1.44, 12.61, 34.83], [-0.15, 11.51, 32.69], [-1.42, 12.6, 30.54], [-5.5, 6.51, 29.44], [-0.24, 11.46, 28.32], [3.43, 6.53, 39.23], [-3.03, 12.06, 37.04], [5.02, 7.08, 35.94], [3.43, 6.53, 34.83], [-3.03, 12.06, 32.69], [3.44, 6.53, 30.56], [5.03, 7.07, 29.53], [-3.02, 12.09, 28.35], [0.55, 7.08, 39.23], [1.84, 5.97, 37.04], [2.14, 7.64, 35.94], [0.54, 7.08, 34.83], [1.83, 5.98, 32.69], [0.55, 7.07, 30.52], [2.12, 7.63, 29.45], [1.95, 6.03, 28.36], [-3.33, 10.4, 39.23], [-2.04, 9.29, 37.04], [-1.74, 10.95, 35.94], [-3.33, 10.4, 34.83], [-2.04, 9.29, 32.69], [-3.33, 10.4, 30.51], [-1.73, 10.94, 29.48], [-2.01, 9.23, 28.3]], "largest_force_eV_per_A": 0.071}, "notes_on_the_results": {"warnings": ["The slab of SrAu₂O₄ carries a field, by which its levels are put 0.33 eV lower at the interface than in its middle. The values are less sure for that.", "Alone, the slab of SrAu₂O₄ has states deep in its gap, as a face that isn't fully reconstructed does. Its bare levels, the dipole and the work may therefore be far from a real surface's, and so may the line-up where the crystals hardly bond.", "The joined cell has rearranged, moving an atom of O in SrAu₂O₄ by 2.7 Å, and another search could end elsewhere.", "The crystals have begun to react or mix, and the values include that. These atoms have lost at least half of their shortest bonds to their own crystal, and are bonded to the other: 3 Au of SrAu₂O₄ (from O to V) and 6 O of SrAu₂O₄ (from Au to V)."]}, "run_times": ["structure search with the learned potential PET-MAD and D3 (222 atoms): 621 s on 16 vCPUs (AMD EPYC).", "r²SCAN+rVV10 potentials and edges of a bulk crystal in our DFT code (14 atoms): 7 s on 16 vCPUs (AMD EPYC).", "HSE06 band edges of a bulk crystal in our DFT code (14 atoms): 14 s on 16 vCPUs (AMD EPYC).", "r²SCAN+rVV10 relaxation of a slab in our DFT code, 3 runs (96 to 222 atoms): 61 to 894 s each on 16 vCPUs (AMD EPYC, Intel Xeon).", "r²SCAN+rVV10 single point of a slab in our DFT code (222 atoms): 296 s on 60 vCPUs (AMD EPYC).", "r²SCAN+rVV10 single point of a slab in our DFT code, 2 runs (96 to 126 atoms): 24 to 210 s each on 16 vCPUs (AMD EPYC)."]}